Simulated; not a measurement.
{"property": "nucleation of a metal on a surface: a small cluster, flat against heaped", "metal": "Al", "atoms": 2, "substrate": "bare GaAs(110)", "series": ["Al clusters on bare GaAs(110), by the number of atoms", "Clusters of 2 atoms on bare GaAs(110), by the metal", "Clusters of 2 Al atoms, by the substrate"], "slab": "The slab was cut from the bulk crystal, with 5 atomic layers and a bare, relaxed back. The lowest 2 are held. Its cell has 60 atoms.", "method": "Plane-wave PAW DFT, with a dipole correction, a 2×2 k-mesh shifted off Γ and 0.03 eV of Gaussian smearing, from which the energies are extrapolated to none. r²SCAN+rVV10 (cutoff 450 eV) chose the structures. PBEsol (420 eV) and rev-vdW-DF2 (420 eV) relaxed those again wherever they give a value, with no wider search. All are on r²SCAN+rVV10's lattice. HSE06+D3(BJ) (420 eV) gives single points on r²SCAN+rVV10's structures. In the DFT code each final energy had a search for lower electronic states with collinear spins, which doesn't try every magnetic order. There is no spin–orbit, zero-point or thermal term, and no vibrations were calculated. The free atom is in each method's lowest state, which needn't be the real atom's.", "search": "The learned potentials PET-MAD-S v1.6.0 and PET-OMat-S v1.0.0 (with D3) and a third one relaxed 350 random, grown and altered starts, and any that split or came within 4.3 Å of its periodic image was dropped. r²SCAN+rVV10 at 450 eV on a 1×1 k-mesh shifted off Γ began to relax 8 of their low structures, and went on with 2, of which 1 had the full settings. A potential also chose some of the relaxations' steps, but every structure here ends on DFT's own forces (at most 0.06 eV/Å, or 0.08 in the other relaxed methods).", "definitions": "A cluster is heaped if an atom sits on top of others, or stands over 1.2 Å above one and clearly further from the slab, so an upright one counts. Any other is called flat, and can be tilted, puckered or even three-dimensional. Either may be a saddle. One under which a bond of the slab has parted counts apart, as reacted. Reactions, alloying and defects weren't searched for. But for their difference, the energies are of the lower of flat and heaped, and a positive binding is a gain.", "known_errors": "This method missed our own marks against measurements. In r²SCAN+rVV10, dimers' binding on metals had a median error of 47% (0.09 eV; always guessing the measured median gives 34%), too strong in 6 of 14, with the right sign in 10 of 11 changes over 0.1 eV. Lone atoms' binding, nearly all on metals, had a median error of 26% (0.53 eV; always guessing the measured median gives 15%), too strong in 21 of 26, with the right sign in 48 of 62 changes over 0.1 eV. Whether the flat cluster of six is the lower gave the observed wetting in 50 of 59 pairs, and wrongly said 'wets' in 9 and 'does not wet' in 0, while guessing that metals alone are wetted gets 50. No nitride, silica or passivated face was among these. A search of twice the effort from another seed, on 25 random pairs of this sort, ended over 0.1 eV lower for 8 of 129 structures and as much higher for 1 (by at most 1.2 eV, or 11% of that one's binding against free atoms). It found 6 forms that the first hadn't, and missed 3. With a denser mesh (and a metal one layer thicker) or a wider sheet, the binding per atom of 12 clusters of four against free atoms moved by at most 0.09 eV (2%). Heaped less flat moved by at most 0.11 eV (10% of its mean size), but for one case whose new search missed the lowest heap, by 2.0 eV.", "note": "Its flat form's atoms differ in height by 1.6 Å, so that form isn't a level layer.", "energies_eV": {"binding per atom, against lone adatoms": {"r²SCAN+rVV10": 0.28, "PBEsol": 0.23, "rev-vdW-DF2": 0.28, "HSE06+D3(BJ)": 0.31}, "binding of the last atom, against a lone adatom": {"r²SCAN+rVV10": 0.57, "PBEsol": 0.45, "rev-vdW-DF2": 0.55, "HSE06+D3(BJ)": 0.63}, "energy per atom over the bulk metal": {"r²SCAN+rVV10": 1.15, "PBEsol": 1.06, "rev-vdW-DF2": 0.91}, "binding per atom, against free atoms": {"r²SCAN+rVV10": 2.59, "PBEsol": 2.75, "rev-vdW-DF2": 2.44, "HSE06+D3(BJ)": 2.62}}, "agreement_on_the_sign": {"binding per atom, against lone adatoms": "all 4 methods agree"}, "forms_not_found": {"heaped": "The potentials' search gave no heaped structure, so DFT tried none."}, "structures_in_r²SCAN+rVV10": {"surface_cell_ang": [[11.98, 0.0], [0.0, 11.3]], "flat": {"shape": "a line", "raised_atoms": 0, "distances_between_neighbours_ang": [2.59], "each_atom's_nearest_in_the_slab_ang": ["As 2.58, Ga 2.92, Ga 2.96", "As 2.53, Ga 2.70, Ga 2.71"], "heights_over_the_clean_slab's_highest_atom_but_H_ang": [2.06, 0.5], "largest_move_of_a_slab_atom_but_H_ang": 0.55, "bader_charge_e": 1.36, "atoms'_Hirshfeld_moments_muB": [0.0, 0.0], "moment_of_the_cell_muB": 0.0, "highest_filled_and_lowest_empty_level_on_the_mesh_from_the_vacuum_eV": [-5.08, -3.72], "binding_within_the_cluster_lifted_off_and_frozen_eV": 1.65, "binding_of_that_frozen_cluster_to_the_slab_eV": 3.53, "distance_to_its_periodic_image_ang": 9.4, "atoms_from_its_middle_ang": ["Al -0.02 1.04 0.78", "Al 0.02 -1.04 -0.78"], "nearest_slab_atoms_ang": ["As 0.01 -3.47 -1.47", "As 0.01 2.51 -1.34", "Ga 1.87 0.80 -1.49", "Ga -1.84 0.80 -1.49", "Ga 0.01 -2.15 -3.66", "As 1.97 -0.68 -3.51", "As -1.95 -0.68 -3.51"]}}, "states_in_HSE06+D3(BJ)": {"flat": {"moment_of_the_cell_muB": 0.0, "highest_filled_and_lowest_empty_level_on_the_mesh_from_the_vacuum_eV": [-5.21, -3.53]}, "clean slab": {"band_edges_from_the_vacuum_on_a_2x2_mesh_through_Gamma_eV": [-5.33, -4.0]}}, "lone_adatom": {"binding_against_the_free_atom_eV": {"r²SCAN+rVV10": 2.3, "PBEsol": 2.52, "rev-vdW-DF2": 2.16, "HSE06+D3(BJ)": 2.3}, "in_r²SCAN+rVV10": {"each_atom's_nearest_in_the_slab_ang": ["Ga 2.63, As 2.80, As 2.81"], "heights_over_the_clean_slab's_highest_atom_but_H_ang": [1.06], "largest_move_of_a_slab_atom_but_H_ang": 0.63, "bader_charge_e": 0.79, "atoms'_Hirshfeld_moments_muB": [0.4], "moment_of_the_cell_muB": 1.0, "highest_filled_and_lowest_empty_level_on_the_mesh_from_the_vacuum_eV": [-4.47, -3.78]}}, "free_atom's_unpaired_electrons": {"r²SCAN+rVV10": 1.0, "PBEsol": 1.0, "rev-vdW-DF2": 1.0, "HSE06+D3(BJ)": 1.0}, "bulk_metal_cohesive_energy_eV": {"r²SCAN+rVV10": 3.74, "PBEsol": 3.81, "rev-vdW-DF2": 3.35}, "clean_slab_in_r²SCAN+rVV10": {"band_edges_from_the_vacuum_on_a_2x2_mesh_through_Gamma_eV": [-5.17, -4.16]}, "run_times": ["relaxations with a learned potential, and not DFT, 5 runs (61 to 62 atoms): 1 to 11 s each on one shared H100.", "search for a cluster's structures on the learned potential PET-MAD-S v1.6.0, 2 runs (61 to 62 atoms): 152 to 259 s each on 8 vCPUs (AMD EPYC).", "search for a cluster's structures on the learned potential PET-OMat-S v1.0.0, 2 runs (61 to 62 atoms): 131 to 234 s each on 8 vCPUs (AMD EPYC).", "r²SCAN+rVV10 points of a first look at a cluster, in the DFT code, 9 runs (61 to 62 atoms): 67 to 220 s each on 8 vCPUs (AMD EPYC, AMD EPYC 9755, Intel Xeon).", "r²SCAN+rVV10 points of a first look at a cluster (first steps chosen on PET-MAD-S v1.6.0, corrected to them), in the DFT code, 3 runs (61 to 62 atoms): 175 to 398 s each on 8 vCPUs (AMD EPYC 9755, Intel Xeon).", "r²SCAN+rVV10 points of a first look at a cluster (first steps chosen on PET-OMat-S v1.0.0, corrected to them), in the DFT code, 4 runs (61 to 62 atoms): 147 to 180 s each on 8 vCPUs (AMD EPYC, AMD EPYC 9755, Intel Xeon).", "r²SCAN+rVV10 points that relax a cluster (first steps chosen on PET-OMat-S v1.0.0, corrected to them), in the DFT code, 2 runs (61 to 62 atoms): 31 to 107 s each on 8 vCPUs (AMD EPYC, AMD EPYC 9755).", "r²SCAN+rVV10 points that relax a cluster, in the DFT code, 3 runs (61 to 62 atoms): 37 to 109 s each on 8 vCPUs (AMD EPYC, Intel Xeon).", "r²SCAN+rVV10 points that relax a cluster, with the search for lower states (first steps chosen on PET-OMat-S v1.0.0, corrected to them), in the DFT code, 2 runs (61 to 62 atoms): 199 to 292 s each on 16 vCPUs (AMD EPYC).", "PBEsol points that relax a cluster, with the search for lower states (first steps chosen on PET-OMat-S v1.0.0, corrected to them), in the DFT code (62 atoms): 93 s on 16 vCPUs (AMD EPYC).", "rev-vdW-DF2 points that relax a cluster, with the search for lower states (first steps chosen on PET-OMat-S v1.0.0, corrected to them), in the DFT code (62 atoms): 162 s on 16 vCPUs (Intel Xeon 6975P-C).", "HSE06+D3(BJ) single point of a cluster on its slab, with the search for lower states, in the DFT code, 2 runs (61 to 62 atoms): 786 to 1,928 s each on 32 vCPUs (AMD EPYC, Intel Xeon).", "r²SCAN+rVV10 single points of a cluster lifted off its slab, with the search for lower states, in the DFT code (2 atoms): 99 s on 8 vCPUs (AMD EPYC).", "r²SCAN+rVV10 relaxation of a clean slab (60 atoms): 111 s on 16 vCPUs (AMD EPYC).", "test of whether clusters break a slab's bonds, on the learned potential PET-MAD-S v1.6.0 (64 atoms): 75 s on 4 vCPUs (Intel Xeon).", "test of whether clusters break a slab's bonds, on the learned potential PET-OMat-S v1.0.0 (64 atoms): 54 s on 4 vCPUs (Intel Xeon).", "drawing of a cluster's random starts, 14 runs (61 to 66 atoms): 3 to 5 s each on 4 vCPUs (AMD EPYC, Intel Xeon).", "r²SCAN+rVV10 points that relax a cluster, with the search for lower states, in the DFT code (61 atoms): 164 s on 16 vCPUs (AMD EPYC).", "PBEsol relaxation of a clean slab, 2 runs (60 atoms): 14 to 120 s each on 16 vCPUs (AMD EPYC).", "PBEsol points that relax a cluster, with the search for lower states, in the DFT code (61 atoms): 470 s on 16 vCPUs (AMD EPYC).", "rev-vdW-DF2 relaxation of a clean slab, 2 runs (60 atoms): 21 to 249 s each on 16 vCPUs (AMD EPYC, Intel Xeon).", "rev-vdW-DF2 points that relax a cluster, with the search for lower states, in the DFT code (61 atoms): 229 s on 16 vCPUs (Intel Xeon).", "r²SCAN+rVV10 single point of a clean slab, with the search for lower states, in the DFT code (60 atoms): 86 s on 16 vCPUs (AMD EPYC).", "r²SCAN+rVV10 states of a free atom in the DFT code (1 atoms): 222 s on 8 vCPUs (AMD EPYC).", "r²SCAN+rVV10 relaxation of a bulk metal in the DFT code (1 atoms): 7 s on 8 vCPUs (AMD EPYC).", "r²SCAN+rVV10 single point of a clean slab, for its band edges, in the DFT code (60 atoms): 9 s on one H200.", "PBEsol single point of a clean slab, with the search for lower states, in the DFT code (60 atoms): 54 s on 16 vCPUs (AMD EPYC).", "PBEsol states of a free atom in the DFT code (1 atoms): 65 s on 8 vCPUs (AMD EPYC).", "PBEsol relaxation of a bulk metal in the DFT code (1 atoms): 5 s on 8 vCPUs (AMD EPYC).", "rev-vdW-DF2 single point of a clean slab, with the search for lower states, in the DFT code (60 atoms): 70 s on 16 vCPUs (AMD EPYC).", "rev-vdW-DF2 states of a free atom in the DFT code (1 atoms): 147 s on 8 vCPUs (AMD EPYC).", "rev-vdW-DF2 relaxation of a bulk metal in the DFT code (1 atoms): 6 s on 8 vCPUs (AMD EPYC).", "HSE06+D3(BJ) single point of a clean slab, with the search for lower states, in the DFT code (60 atoms): 43 s on one H200.", "HSE06+D3(BJ) states of a free atom in the DFT code (1 atoms): 56 s on 8 vCPUs (AMD EPYC).", "HSE06+D3(BJ) single point of a clean slab, for its band edges, in the DFT code (60 atoms): 15 s on one H200."]}